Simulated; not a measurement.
{"formula": "CaScSn2", "space_group": "Amm2", "property": "orbital make-up of the electronic states", "method": {"name": "r²SCAN, with Löwdin's projections of the states", "program": "our DFT code", "known_error": "In our tests on 61 crystals, our DFT code and VASP agreed within 0.05 eV on a centre and 1 point on a share nine times in ten, but another choice of orbitals often changes a share by 10 to 60% of itself, and typically moves a centre by 0.1 eV, or by 0.3 for an early metal's d and 0.7 for a metal's p."}, "notes": ["Our DFT code projects the states on free atoms' orbitals, made orthogonal by Löwdin's method, and our own script averages over energy, so counts and shares are approximate.", "A shell's centre is the mean energy of the middle 80% of its filled states, over all its element's atoms, and its marks are the means around their 10% and 90% points. Its count includes its share of the bonds, so a formally empty shell has one too.", "Energies are from the Fermi level, and states are counted down to −17 eV. A shell may have gaps between its marks, so its centre is a mean and needn't be a level. Weight in a distant band can pull a mark far out, and the centre too.", "Densities of states are of both spins, and are converged to about 5%, except beside narrow peaks and in dips. Those at the Fermi level are averaged over about 0.1 eV, so beside a steep edge they take in its tail.", "The rest of the states lies in shells that aren't named, such as most elements' outer s, or in no orbital, as between the atoms. Most metals' empty p shells aren't projected on, so their neighbours' counts and shares take in part of that weight.", "The empty d shell of Ca is projected on for the shares, and not for the counts.", "The d shells of Ca and Sc are wide enough to take in part of the neighbours' states, so their weight in the filled states and at the Fermi level can be too high.", "These states are calculated without spin–orbit coupling, which would split Sn 5p."], "structure": {"cell": {"a": 4.213, "b": 4.514, "c": 11.213}, "sites": [["Ca", "2a", 0, 0, 0], ["Sc", "2b", 0.5, 0, 0.2638], ["Sn", "2a", 0, 0, 0.7286], ["Sn", "2b", 0.5, 0, 0.5457]], "relaxed_in": "r²SCAN", "starting_structure": "a guess, made by putting other elements into a known structure and scaling its cell"}, "values": {"filled_shells": {"Sc 3d": {"electrons_per_atom": 1.8, "centre_eV": -1.34, "lower_mark_eV": -4.7, "upper_mark_eV": -0.1}, "Sn 5s": {"electrons_per_atom": 1.5, "centre_eV": -7.54, "lower_mark_eV": -9.5, "upper_mark_eV": -4.3}, "Sn 5p": {"electrons_per_atom": 3.3, "centre_eV": -2.39, "lower_mark_eV": -5.4, "upper_mark_eV": -0.8}}, "states_at_the_fermi_level_per_eV_per_atom": 0.68, "mean_states_per_eV_per_atom_in_ranges_from_the_fermi_level": {"−1.5 to 0 eV": 0.47, "−0.3 to 0 eV": 0.76, "0 to 0.3 eV": 0.55, "0 to 1.5 eV": 0.66}, "shares_at_the_fermi_level_percent": {"Sc 3d": 49, "Sn 5p": 27, "Ca 3d": 18, "Sn 5s": 1, "the rest": 6}, "states_at_the_fermi_level_per_eV_per_atom_of_its_element": {"Ca 3d": 0.49, "Sc 3d": 1.33, "Sn 5s": 0.015, "Sn 5p": 0.36}}, "ground_state": {"method": "r²SCAN", "program": "our DFT code", "energy_above_hull_meV_per_atom": 108, "magnetic_order": "none"}, "notes_on_the_results": {"notes": ["Within 1.5 eV of the Fermi level the density of states, per eV and atom and averaged over about 0.1 eV, is highest (1.10) at the upper end of that range. Within 1.5 eV of the Fermi level it is lowest (0.24) at −0.90 eV."]}, "run_times": {"this_property": ["Our DFT code, r²SCAN single point with density of states, 2 runs (4 atoms, 9×9×9 k-mesh, 16×16×16 k-mesh for the density of states): 20 to 24 s each on 16 vCPUs (AMD EPYC).", "Of these, the runs added for the analysis of the shells (methods run: r²SCAN) used 5.3 vCPU-minutes.", "Of these, the runs added for the analysis of the Fermi level (methods run: r²SCAN) used 6.4 vCPU-minutes.", "A calculation may also rest on runs that weren't added for it."]}}